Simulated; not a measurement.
{"reaction": "Rh(CH2CHCH2)3 + Zn(C2H5)2 → Rh(CH2CHCH2)2(C2H5) + Zn(CH2CHCH2)(C2H5)", "what": "Exchange of ligands in the gas: CH2CHCH2 on Rh changes places with C2H5 on the Zn of Zn(C2H5)2.", "abbreviations": {"CH2CHCH2": "allyl"}, "about": "One reaction of two uncharged molecules in the gas. The first is a precursor for atomic layer or chemical vapour deposition, a fragment of one or the product of its earlier exchanges, and the other a co-reactant, etchant, by-product or radical that it may meet. Such reactions run where doses overlap, and are only analogues of those on a surface. The reaction was listed by rule, so the same pair may react faster in another way, and its molecules may never have been made. Each is taken as a monomer, though some, such as BH3 and many of Al's, dimerise. Formulas show which atoms are joined, and no multiple bonds.", "method": {"program": "PySCF 2.15.1, in Gaussian basis sets with density fitting. Elements beyond Kr have scalar-relativistic core potentials, and lighter ones no relativity.", "search": "The learned potential OrbMol-v2 searched each molecule's shapes, conformers and spins. It sought the path from random guesses with the bonds half made, and by drawing the free molecules together, and followed each saddle down on both sides. Isomers of one complex are taken to interconvert freely.", "structures": "The lowest few forms of each molecule and the lowest path's saddles were relaxed in ωB97X-D3(BJ), in def2-TZVP with def2-SVP on C and H. So were that path's intermediates, and the reactants' complex and the deepest one where the potential binds them by over 34 kJ/mol, in one whole spin. That functional also gave the harmonic vibrations (by finite differences), the dipoles, the Mayer bond orders and the Hirshfeld charges, whose free atoms are spherical, spin-restricted Hartree–Fock ones.", "energies": "Single points on those structures in def2-TZVPD, with no counterpoise correction. ωB97M-V is the main method, and each molecule has the spin that is lowest in it. Open shells are unrestricted, and so is a singlet saddle, pair's complex or molecule with a partly filled d shell, where ωB97X-D3(BJ) finds that lower. Those states were tested for stability only in that functional, from which the others start. The d⁰ molecules of Cr, Ru and Os were tested too, unless a doubt says otherwise, but are taken as open shells only where all four functionals prefer that by 8 kJ/mol or more, since exact exchange favours it. Other singlet molecules are restricted and untested. r²SCAN has no exact exchange, and usually puts barriers too low. Spin–orbit coupling is left out, but for the levels of free O, OH and halogen atoms, which are from separate first-order PBE0 runs in our DFT code.", "thermal_terms": "Ideal gases at 1 bar, of rigid rotors with unscaled harmonic vibrations, each in one conformer. The entropy of modes under about 100 cm⁻¹ is damped by Grimme's formula. All the methods share these terms.", "rates": "Transition-state theory from the free reactants over each saddle, with Eckart's tunnelling. That is in series with their meeting, as hard spheres 5 Å across, and with the products' parting, by detailed balance with such a meeting (or for a single product, with its falling apart at kT/h). They're forward rates, in the limit of high pressure, with any complex in a steady state. An error of 10 kJ/mol changes one eightfold at 300 °C. The shared entropies' error can be tenfold too, and isn't in the spread."}, "known_errors": ["Against measurements on small molecules, ωB97M-V missed three of our five marks. Its reaction enthalpies are off by 7 kJ/mol on average (8%) in 27 cases with no transition metal, which passed, and by 20 (24%) in 14 with one, which missed. Its 16 rates of abstraction are off threefold on average, which passed. Its 12 other rates are off twentyfold, and their changes between like cases by 106%, which missed. The worst are its only two of transition metals: Ti(NMe2)4 with NH3 is ten million times too slow, for no known reason, and Fe(CO)4 with H2, which changes spin, 20,000 times too fast. Its 20 activation energies are off by 7 kJ/mol (42%), which missed. In that order CCSD(T), which lacks that Ti case, is off by 6%, 16%, elevenfold, eightfold and 21%. Four more cases have no calculated rate. Nearly all the rates are of silanes and germanes, and none is of Mo, W, Ru, Rh or Ir, nor of an exchange between centres, a silylation, an addition to an oxo or a transfer of O.", "In 47 random cases with a rate, most of them small, a separate search from other random starts gave one over ten times higher in 1 (2%), by 300,000 times, and over ten times lower in 2.", "DFT refines only the potential's lowest saddle for a stage, unless that fails. "], "molecules": {"Rh(CH2CHCH2)3": {"spin": "singlet", "reacting_bonds": ["Rh–C 2.13 Å, order 0.49; summed over that group's 3 donor atoms, 1.77"], "charges_e": ["Rh +0.39"], "dipole_D": 0.42, "symmetry_number": 1}, "Zn(C2H5)2": {"spin": "singlet", "reacting_bonds": ["Zn–C 1.96 Å, order 0.97"], "charges_e": ["Zn +0.48"], "dipole_D": 0.13, "symmetry_number": 2}, "Rh(CH2CHCH2)2(C2H5)": {"spin": "singlet", "reacting_bonds": ["Rh–C 2.03 Å, order 0.96"], "charges_e": ["Rh +0.37"], "dipole_D": 0.19, "symmetry_number": 1}, "Zn(CH2CHCH2)(C2H5)": {"spin": "singlet", "reacting_bonds": ["Zn–C 1.96 Å, order 0.91; summed over that group's 3 donor atoms, 1.02"], "charges_e": ["Zn +0.49"], "dipole_D": 0.84, "symmetry_number": 1}}, "reaction_enthalpy_at_298_K_kJ_mol": {"ωB97M-V": 57.3, "PW6B95-D3(BJ)": 52.7, "PBE0-D3(BJ)": 52.9, "r²SCAN-D4": 50.2, "range": "7.1 kJ/mol, 13% of their mean size", "signs": "agree"}, "of_which_zero_point_kJ_mol": -4.7, "reaction_entropy_at_298_K_J_mol_K": 19.2, "ωB97M-V_reaction_free_energy_at_1_bar_kJ_mol": {"100 °C": 50.5, "200 °C": 49.2, "300 °C": 47.8, "400 °C": 46.6}, "paths": [{"whole_spin": "singlet", "tries": 248, "path": "The lowest that one search found. A lower one may exist.", "another_search": "Those tries were in two searches, of which the other gave a path that DFT didn't confirm whole.", "stages": [{"saddle_between": "the reactants' complex and the products' complex, by descents in DFT", "imaginary_mode_cm-1": "56i", "enthalpy_over_the_free_reactants_at_298_K_kJ_mol": {"ωB97M-V": 33.3, "PW6B95-D3(BJ)": 25.3, "PBE0-D3(BJ)": 33.2, "r²SCAN-D4": 32.4, "range": "8.0 kJ/mol, 26% of their mean size", "signs": "agree"}, "of_which_zero_point_kJ_mol": 6.2, "entropy_at_298_K_J_mol_K": -204.4, "parting": ["Rh–C 2.14 Å, order 0.49; summed over that group's 3 donor atoms, 1.66", "Zn–C 2.25 Å, order 0.37"], "forming": ["Rh–C 2.38 Å, order 0.49", "Zn–C 2.44 Å, order 0.24"], "other_bonds_between_the_two": ["Rh–Zn 2.40 Å, order 0.28", "C–Zn 2.61 Å, order 0.19"], "charge_on_the_first_reactants_atoms_e": 0.04, "structure_Å": "Rh 0.00 0.00 0.00; C -0.40 -0.19 2.07; H -0.10 -1.20 2.40; H 0.23 0.53 2.61; C -1.84 0.00 2.41; H -2.22 1.03 2.38; C -2.71 -0.96 2.74; H -3.76 -0.74 2.95; H -2.40 -2.01 2.81; C -0.46 -2.13 -0.04; H -0.84 -2.40 0.94; H -0.99 -2.65 -0.85; C 0.94 -1.90 -0.28; H 1.29 -2.05 -1.30; C 1.79 -1.17 0.57; H 2.76 -0.88 0.15; H 1.74 -1.23 1.65; C -1.50 1.58 -0.27; H -2.47 1.58 0.25; H -1.57 1.91 -1.32; C -0.37 2.05 0.47; H -0.49 2.25 1.53; C 0.93 2.01 -0.05; H 1.13 2.15 -1.12; H 1.76 2.23 0.62; Zn -1.74 -0.46 -1.59; C 0.31 0.09 -2.36; H 1.38 0.22 -2.13; H 0.00 1.07 -2.78; C 0.20 -0.98 -3.47; H 0.36 -2.01 -3.09; H -0.79 -0.99 -3.96; H 0.94 -0.82 -4.27; C -3.45 -1.01 -2.37; H -3.28 -1.79 -3.13; H -3.91 -0.17 -2.91; C -4.42 -1.54 -1.29; H -4.00 -2.41 -0.75; H -5.39 -1.85 -1.71; H -4.63 -0.77 -0.52"}], "lowest_complexes_found": [{"what": "the reactants' complex", "enthalpy_over_the_free_reactants_at_298_K_kJ_mol": {"ωB97M-V": -20.2, "PW6B95-D3(BJ)": -22.6, "PBE0-D3(BJ)": -14.5, "r²SCAN-D4": -14.7, "range": "8.1 kJ/mol, 45% of their mean size", "signs": "agree"}, "entropy_at_298_K_J_mol_K": -196.8, "parting": ["Rh–C 2.14 Å, order 0.47; summed over that group's 3 donor atoms, 1.70", "Zn–C 1.98 Å, order 0.96"], "forming": ["Rh–C 4.23 Å, order 0.00", "Zn–C 2.72 Å, order 0.13"], "charge_on_the_first_reactants_atoms_e": 0.14}, {"what": "an intermediate with both the old and the new bonds, off the path that was found", "enthalpy_over_the_free_reactants_at_298_K_kJ_mol": {"ωB97M-V": 3.7, "PW6B95-D3(BJ)": -1.0, "PBE0-D3(BJ)": 1.1, "r²SCAN-D4": -3.0, "range": "6.7 kJ/mol, of values near zero", "signs": "differ"}, "entropy_at_298_K_J_mol_K": -204.7, "parting": ["Rh–C 2.12 Å, order 0.50; summed over that group's 3 donor atoms, 1.51", "Zn–C 2.32 Å, order 0.28"], "forming": ["Rh–C 2.20 Å, order 0.65", "Zn–C 2.25 Å, order 0.46"], "other_bonds_between_the_two": ["Rh–Zn 2.53 Å, order 0.19", "C–Zn 2.61 Å, order 0.18", "C–Zn 2.60 Å, order 0.21"], "charge_on_the_first_reactants_atoms_e": 0.0}]}], "rates": {"°C": [100, 200, 300, 400], "log10_rate_constant_cm3_per_molecule_and_s": {"ωB97M-V": [-21.8, -20.8, -20.0, -19.5], "PW6B95-D3(BJ)": [-20.7, -19.9, -19.3, -18.9], "PBE0-D3(BJ)": [-21.8, -20.7, -20.0, -19.5], "r²SCAN-D4": [-21.7, -20.7, -19.9, -19.4], "range": [1.1, 0.9, 0.7, 0.6]}, "ωB97M-V_log10_chance_per_collision": [-12.2, -11.2, -10.5, -10.0], "ωB97M-V_limited_at_300_°C_by": "a saddle", "ωB97M-V_tunnelling_factor_at_the_highest_saddle": [1.0, 1.0, 1.0, 1.0]}, "doubts": ["Some of these results are doubtful; see the notes after them."], "notes_on_the_results": {"doubts": ["On the potential the singlet saddle's descent towards the reactants stops in a strained form, about 29 kJ/mol over them. The way between the two wasn't sought, so the barrier may be higher.", "DFT didn't confirm the potential's lowest saddle for a stage of the singlet path, so the one given is from its next, which was up to 39 kJ/mol higher."]}, "run_times": ["search over shapes, conformers and spins, with the learned potential OrbMol-v2 (25 atoms): 241 s on 16 vCPUs (AMD EPYC).", "ωB97X-D3(BJ) relaxations and vibrations, and single points in four functionals, in PySCF, 4 runs (15 to 25 atoms): 303 to 2,822 s each on 8 vCPUs (AMD EPYC).", "search over shapes, conformers and spins, with the learned potential OrbMol-v2, 3 runs (15 to 24 atoms): 30 to 106 s each on 4 vCPUs (AMD EPYC, Intel Xeon).", "search for a reaction's path, with the learned potential OrbMol-v2, 2 runs (40 atoms): 4,205 to 5,337 s each on 16 vCPUs (AMD EPYC).", "ωB97X-D3(BJ) saddle search and vibrations, and single points in four functionals, in PySCF, 2 runs (40 atoms): 45,962 to 46,922 s each on 16 vCPUs (AMD EPYC).", "ωB97X-D3(BJ) relaxation of a complex, its vibrations, and single points in four functionals, in PySCF, 3 runs (40 atoms): 10,426 to 12,162 s each on 16 vCPUs (AMD EPYC, Intel Xeon).", "a saddle search in PySCF, with no result as it passed its time limit: 60,004 s on 16 vCPUs (AMD EPYC).", "ωB97X-D3(BJ) saddle search and vibrations, and single points in four functionals, in PySCF (40 atoms): 54,452 s on 32 vCPUs (Intel Xeon)."]}